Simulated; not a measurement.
{"property": "segregation of a dopant, solute or vacancy to a planar fault", "host": "Ge", "host_structure": "diamond-cubic", "fault": "coherent twin boundary on (1 1 1)", "guest": "interstitial He, neutral", "series": ["Interstitials at the coherent twin boundary on (1 1 1) in diamond-cubic Ge"], "definition": "A segregation energy is that of the cell with the guest at a site, less that with it at the reference, 7.0 Å from the fault's middle. A negative one means that the fault binds the guest. The record is for this charge alone, which needn't be the stable one.", "method": "r²SCAN in VASP 6.6.1, with plane waves and PAW, in a fixed periodic cell of 240 sites, in which the faults lie 16 Å apart and the guest 13.9 Å from its images. The learned potential PET-MAD, which knows no charge, relaxed 17 starts, in the empty spheres and bonds near the fault and far from it. r²SCAN relaxed every atom from 7 starts, among them the potential's lowest forms, shaken and without symmetry. It took the PAW files Ge and He, and our own optimiser moved the atoms. Any Bader charges are critic2's, on VASP's grid, and any moments are within the PAW spheres. The plane waves had a cutoff of 520 eV, with Gaussian smearing of 0.01 eV, and energies are taken to zero width. The k-mesh was 2×2×1, shifted off Γ. Each final structure was run with and without spin, unless it had closed shells and a gap of over 0.4 eV, and the lower state kept. HSE06 and PBEsol repeated the main sites as single points on r²SCAN's structures, at 520 and 520 eV. The structures were scaled by 1.004 for PBEsol, which brings the pure host to that functional's own volume. HSE06 began from r²SCAN's spin, at the one k-point (¼, ¼, ¼) and with a coarser grid for the orbitals, and its energies add r²SCAN's change from those to its own mesh and grid. There is no spin–orbit coupling, and no vibration or temperature. Neighbours are listed out to 3.00 Å, or to 1.22 times the nearest one's distance if that is more. The clean fault's and the perfect crystal's values are from smaller cells, with their own meshes and cutoffs.", "known_errors": "No segregation energy has been checked against a measurement. Wider or longer cells moved ten guests' energies by 0.003 eV (3%) on average, and at most by 0.019. A search with about three times the starts, and harder shakes, changed one of 32 cases drawn at random by over 0.01 eV: an interstitial H, by 0.08. None of those guests had a lone pair. Any checks and tests that are quoted were made in another program, our DFT code, on like cells. On 33 cases in semiconductors, the two programs' segregation energies differed on average by 0.005 eV (2%) in r²SCAN and 0.004 (2%) in HSE06, and at most by 0.04 of 1.5 eV.", "segregation_energy_on_the_lowest_site_found_in_the_fault's_own_layers_eV": {"r2SCAN": -0.284, "HSE06": -0.274, "PBEsol": -0.246}, "agreement": "The methods agree on the sign. They span 0.038, or 14% of their mean size.", "sites": [{"height_ang": 0.0, "segregation_energy_eV": {"r2SCAN": -0.284, "HSE06": -0.274, "PBEsol": -0.246}, "r2SCAN": {"neighbours_ang": "5 Ge at 2.666, 1 Ge at 2.669, 3 Ge at 3.094, 3 Ge at 3.098", "bader_charge_e": -0.1, "gap_on_a_mesh_that_misses_the_band_edges_eV": 0.93}}, {"height_ang": 3.7, "segregation_energy_eV": {"r2SCAN": 0.004}, "r2SCAN": {"neighbours_ang": "3 Ge at 2.507, 1 Ge at 2.512, 3 Ge at 2.845, 3 Ge at 2.850", "bader_charge_e": -0.1, "gap_on_a_mesh_that_misses_the_band_edges_eV": 0.93}}, {"height_ang": 6.98, "role": "the reference", "stands_at_eV": 0.0, "r2SCAN": {"neighbours_ang": "4 Ge at 2.507, 4 Ge at 2.847, 2 Ge at 2.851", "bader_charge_e": -0.1, "gap_on_a_mesh_that_misses_the_band_edges_eV": 0.93}}], "relaxation_volume_at_the_reference_from_the_cell's_pressure_r2SCAN_ang3": 4.2, "clean_fault_r2SCAN": {"energy_mJ_per_m2": 33.8, "expansion_along_the_normal_ang": 0.009, "volume_for_each_site_ang3": 22.92}, "perfect_crystal_r2SCAN": {"space_group": "Fd-3m (227)", "unstrained_cell_to_which_the_indices_refer": {"a_ang": 5.68, "b_ang": 5.68, "c_ang": 5.68, "alpha": 90.0, "beta": 90.0, "gamma": 90.0}, "bulk_modulus_at_fixed_shape_and_sites_GPa": 73, "unstrained_gap_on_its_own_denser_mesh_eV": 0.37}, "structures_r2SCAN": {"about": "The atoms are those nearest the guest, in Å from it, with z along the fault's normal.", "cell_ang": [[12.049, -6.957, 0.0], [0.0, 13.913, 0.0], [0.0, 0.0, 32.812]], "at_a_height_of_0.0_ang": ["He 0.000 0.000 0.000", "Ge -0.001 -2.354 1.246", "Ge -0.001 -2.356 -1.245", "Ge 2.039 1.182 1.246", "Ge 2.040 1.182 -1.246", "Ge -2.043 1.180 -1.247", "Ge -2.044 1.180 1.246", "Ge 2.005 -1.157 -2.051", "Ge 2.005 -1.156 2.052", "Ge -0.002 2.319 -2.054", "Ge -2.009 -1.158 -2.054", "Ge -2.009 -1.157 2.055", "Ge -0.004 2.319 2.054"], "at_the_reference": ["He 0.000 0.000 0.000", "Ge 0.000 -2.363 0.834", "Ge 0.000 0.002 -2.508", "Ge -2.048 1.184 0.834", "Ge 2.048 1.184 0.833", "Ge -2.014 -1.162 1.642", "Ge 2.013 -1.161 1.642", "Ge 0.000 2.328 1.641", "Ge 0.000 -2.324 -1.646", "Ge -2.015 1.165 -1.646", "Ge 2.014 1.165 -1.647"]}, "run_times": ["r²SCAN relaxation of the perfect crystal, in VASP (2 atoms): 169 s on 16 vCPUs (AMD EPYC).", "r²SCAN relaxation of a fault, with single points of it and of the perfect crystal, in VASP (20 atoms): 282 s on 32 vCPUs (AMD EPYC).", "a search of a guest's sites and forms on the learned potential PET-MAD (240 atoms): 84 s on 16 vCPUs (Intel Xeon).", "r²SCAN runs of the wide cell without a guest, in VASP, 2 runs (240 atoms): 1,579 to 3,998 s each on 32 vCPUs (AMD EPYC).", "r²SCAN relaxation and single point of a guest at one site, in VASP, 7 runs (241 atoms): 4,922 to 14,683 s each on 32 vCPUs (AMD EPYC).", "HSE06 single points on r²SCAN's structures, in VASP, 2 runs (241 atoms): 7,087 to 8,199 s each on 32 vCPUs (AMD EPYC).", "PBEsol search for the perfect crystal's volume, in VASP (2 atoms): 15 s on 16 vCPUs (AMD EPYC).", "PBEsol single points on r²SCAN's structures, in VASP, 2 runs (241 atoms): 763 to 777 s each on 32 vCPUs (AMD EPYC)."]}